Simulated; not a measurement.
{"formula": "SrGeF4", "space_group": "P4/nmm", "property": "effective masses", "method": {"name": "r²SCAN+rVV10 without spin–orbit coupling or phonons, as the bare bands' conductivity masses, averaged over each edge's carriers at 300 K", "program": "The DFT code and BoltzTraP2 26.3.1", "known_error": "We have no test on bands as narrow as its holes', whose masses depend strongly on the functional, and whose real carriers often hop as small polarons, while in our tests the electrons' masses of 12 semiconductors were 8% off HSE06's."}, "notes": ["A carrier's mass is the harmonic mean over directions.", "The distance to the next band is the least at one k-point, among the states within 0.1 eV of the edge.", "Values are capped at 50 mₑ. A heavier mass is only rough, and the interpolation's noise can make it far too light.", "The remaining notes are on the crystal's structure and ground state.", "The gap of a halide in r²SCAN+rVV10 is typically 25 to 35% too narrow, by our tests."], "values": {"electron_mass_mₑ": 0.8, "electron_masses_by_direction_mₑ": {"in the ab plane": 0.54, "along c": 27}, "electron_density_of_states_mass_mₑ": 2.2, "effective_density_of_conduction_states_at_300_K_per_cm3": 8e+19, "conduction_bottom_at": "M", "distance_to_the_next_conduction_band_eV": 0.0, "hole_mass_mₑ": 3.5, "hole_masses_by_direction_mₑ": {"in the ab plane": 2.3, "along c": "over 50"}, "hole_density_of_states_mass_mₑ": 12, "effective_density_of_valence_states_at_300_K_per_cm3": 1.1e+21, "valence_top_at": "M", "distance_to_the_next_valence_band_eV": 0.0}, "structure": {"origin_choice": 2, "cell": {"a": 4.139, "c": 9.845}, "sites": [["Sr", "2c", 0.25, 0.25, 0.1365], ["Ge", "2c", 0.25, 0.25, 0.6253], ["F", "2a", 0.75, 0.25, 0], ["F", "2c", 0.25, 0.25, 0.8145], ["F", "4f", 0.75, 0.25, 0.3205]], "relaxed_in": "r²SCAN+rVV10", "starting_structure": "a guess, made by putting other elements into a known structure and scaling its cell"}, "ground_state": {"method": "r²SCAN+rVV10", "program": "dft", "energy_above_hull_meV_per_atom": 86, "magnetic_order": "none"}, "notes_on_the_results": {"notes": ["Two bands meet at the conduction bottom, to within 5 meV.", "Holes, whose edge lies at M: 2.32 mₑ in the ab plane and over 920 along c, with a harmonic mean of 3.47. Their density-of-states mass, with all bands and valleys, is 12.2 mₑ. Two bands meet at the edge, to within 5 meV."]}, "run_times": {"this_property": ["r²SCAN+rVV10 single point with band energies, 2 runs (12 atoms, 64 k-points): 7 s (bands at 2 k-points) and 10 s (bands at 40 k-points) on 4 vCPUs (AMD EPYC).", "r²SCAN+rVV10 single point with band energies, 5 runs (12 atoms, 64 k-points): from 6 s (bands at 203 k-points) to 9 s (bands at 160 k-points) on 16 vCPUs (AMD EPYC), summing to 39 s.", "BoltzTraP2, band interpolation and Boltzmann transport (12 atoms, 4 bands, 632 irreducible k-points): 21 s on 4 vCPUs (AMD EPYC).", "Together these used 13 vCPU-minutes."]}}